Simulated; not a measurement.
{"reaction": "Ni(CH2CHCH2)Cp + AlCl3 → NiCpCl + Al(CH2CHCH2)Cl2", "what": "Exchange of ligands in the gas: CH2CHCH2 on Ni changes places with Cl on the Al of AlCl3.", "abbreviations": {"Cp": "cyclopentadienyl, C5H5", "CH2CHCH2": "allyl"}, "about": "One reaction of two uncharged molecules in the gas. The first is a precursor for atomic layer or chemical vapour deposition, a fragment of one or the product of its earlier exchanges, and the other a co-reactant, etchant, by-product or radical that it may meet. Such reactions run where doses overlap, and are only analogues of those on a surface. The reaction was listed by rule, so the same pair may react faster in another way, and its molecules may never have been made. Each is taken as a monomer, though some, such as BH3 and many of Al's, dimerise. Formulas show which atoms are joined, and no multiple bonds.", "method": {"program": "PySCF 2.15.1, in Gaussian basis sets with density fitting. Elements beyond Kr have scalar-relativistic core potentials, and lighter ones no relativity.", "search": "The learned potential OrbMol-v2 searched each molecule's shapes, conformers and spins. It sought the path from random guesses with the bonds half made, and by drawing the free molecules together, and followed each saddle down on both sides. Isomers of one complex are taken to interconvert freely.", "structures": "The lowest few forms of each molecule and the lowest path's saddles were relaxed in ωB97X-D3(BJ), in def2-TZVP with def2-SVP on C and H. So were that path's intermediates, and the reactants' complex and the deepest one where the potential binds them by over 34 kJ/mol, in one whole spin. That functional also gave the harmonic vibrations (by finite differences), the dipoles, the Mayer bond orders and the Hirshfeld charges, whose free atoms are spherical, spin-restricted Hartree–Fock ones.", "energies": "Single points on those structures in def2-TZVPD, with no counterpoise correction. ωB97M-V is the main method, and each molecule has the spin that is lowest in it. Open shells are unrestricted, and so is a singlet saddle, pair's complex or molecule with a partly filled d shell, where ωB97X-D3(BJ) finds that lower. Those states were tested for stability only in that functional, from which the others start. The d⁰ molecules of Cr, Ru and Os were tested too, unless a doubt says otherwise, but are taken as open shells only where all four functionals prefer that by 8 kJ/mol or more, since exact exchange favours it. Other singlet molecules are restricted and untested. r²SCAN has no exact exchange, and usually puts barriers too low. Spin–orbit coupling is left out, but for the levels of free O, OH and halogen atoms, which are from separate first-order PBE0 runs in our DFT code.", "CCSD(T)": "On restricted Hartree–Fock orbitals with a frozen core, in def2-TZVPP, plus MP2's change on going to def2-QZVPP. It isn't extrapolated to a complete basis. Transition metals' outer s and p shells, and the d shells of Ga to Br and In to I, are correlated in these valence bases with no counterpoise correction, which overbinds their saddles and complexes (by up to 26 kJ/mol, or 39%, in a few tests in MP2).", "thermal_terms": "Ideal gases at 1 bar, of rigid rotors with unscaled harmonic vibrations, each in one conformer. The entropy of modes under about 100 cm⁻¹ is damped by Grimme's formula. All the methods share these terms.", "rates": "Transition-state theory from the free reactants over each saddle, with Eckart's tunnelling. That is in series with their meeting, as hard spheres 5 Å across, and with the products' parting, by detailed balance with such a meeting (or for a single product, with its falling apart at kT/h). They're forward rates, in the limit of high pressure, with any complex in a steady state. An error of 10 kJ/mol changes one eightfold at 300 °C. The shared entropies' error can be tenfold too, and isn't in the spread."}, "known_errors": ["Against measurements on small molecules, ωB97M-V missed three of our five marks. Its reaction enthalpies are off by 7 kJ/mol on average (8%) in 27 cases with no transition metal, which passed, and by 20 (24%) in 14 with one, which missed. Its 16 rates of abstraction are off threefold on average, which passed. Its 12 other rates are off twentyfold, and their changes between like cases by 106%, which missed. The worst are its only two of transition metals: Ti(NMe2)4 with NH3 is ten million times too slow, for no known reason, and Fe(CO)4 with H2, which changes spin, 20,000 times too fast. Its 20 activation energies are off by 7 kJ/mol (42%), which missed. In that order CCSD(T), which lacks that Ti case, is off by 6%, 16%, elevenfold, eightfold and 21%. Four more cases have no calculated rate. Nearly all the rates are of silanes and germanes, and none is of Mo, W, Ru, Rh or Ir, nor of an exchange between centres, a silylation, an addition to an oxo or a transfer of O.", "In 47 random cases with a rate, most of them small, a separate search from other random starts gave one over ten times higher in 1 (2%), by 300,000 times, and over ten times lower in 2.", "DFT refines only the potential's lowest saddle for a stage, unless that fails. "], "molecules": {"Ni(CH2CHCH2)Cp": {"spin": "singlet", "reacting_bonds": ["Ni–C 1.94 Å, order 0.55; summed over that group's 3 donor atoms, 1.96"], "charges_e": ["Ni +0.10"], "dipole_D": 0.98, "symmetry_number": 1}, "AlCl3": {"spin": "singlet", "reacting_bonds": ["Al–Cl 2.07 Å, order 1.27"], "charges_e": ["Al +0.54"], "dipole_D": 0.0, "symmetry_number": 6}, "NiCpCl": {"spin": "triplet", "reacting_bonds": ["Ni–Cl 2.10 Å, order 1.02"], "charges_e": ["Ni +0.26"], "dipole_D": 4.03, "symmetry_number": 5}, "Al(CH2CHCH2)Cl2": {"spin": "singlet", "reacting_bonds": ["Al–C 1.94 Å, order 1.01; summed over that group's 3 donor atoms, 1.52"], "charges_e": ["Al +0.48"], "dipole_D": 2.8, "symmetry_number": 1}}, "reaction_enthalpy_at_298_K_kJ_mol": {"ωB97M-V": 59.2, "PW6B95-D3(BJ)": 56.5, "PBE0-D3(BJ)": 54.9, "r²SCAN-D4": 98.8, "CCSD(T)": 123.6, "range": "68.7 kJ/mol, 87% of their mean size", "signs": "agree"}, "of_which_zero_point_kJ_mol": -3.8, "reaction_entropy_at_298_K_J_mol_K": 37.0, "ωB97M-V_reaction_free_energy_at_1_bar_kJ_mol": {"100 °C": 45.9, "200 °C": 42.9, "300 °C": 40.1, "400 °C": 37.3}, "paths": [{"whole_spin": "singlet", "tries": 96, "path": "The lowest found. A lower one may exist.", "stages": [{"saddle_between": "the reactants' complex and an intermediate with both the old and the new bonds, by descents on the potential, whose saddle is like this one", "imaginary_mode_cm-1": "126i", "enthalpy_over_the_free_reactants_at_298_K_kJ_mol": {"ωB97M-V": -34.4, "PW6B95-D3(BJ)": -42.9, "PBE0-D3(BJ)": -43.3, "r²SCAN-D4": -28.2, "range": "15.1 kJ/mol, 41% of their mean size", "signs": "agree"}, "of_which_zero_point_kJ_mol": 1.4, "entropy_at_298_K_J_mol_K": -179.2, "parting": ["Ni–C 1.98 Å, order 0.49; summed over that group's 3 donor atoms, 1.48", "Al–Cl 2.16 Å, order 0.95"], "forming": ["Ni–Cl 2.78 Å, order 0.20", "Al–C 2.10 Å, order 0.66"], "other_bonds_between_the_two": ["Ni–Al 2.79 Å, order 0.13"], "charge_on_the_first_reactants_atoms_e": 0.34, "spin_on_them": 0.01, "structure_Å": "Ni 0.00 0.00 0.00; C -2.07 0.26 -0.34; H -2.37 -0.79 -0.29; H -2.37 0.83 -1.22; C -1.58 0.91 0.78; H -1.46 2.00 0.75; C -1.13 0.17 1.97; H -0.80 0.82 2.79; H -1.95 -0.48 2.32; C 2.06 -0.42 -0.40; H 2.59 -1.25 0.07; C 1.34 -0.48 -1.62; H 1.18 -1.36 -2.24; C 0.73 0.80 -1.80; H 0.08 1.08 -2.63; C 1.20 1.68 -0.76; H 0.93 2.73 -0.65; C 2.00 0.93 0.11; H 2.46 1.26 1.04; Al 0.00 -1.57 2.31; Cl -0.25 -2.73 0.51; Cl 2.00 -1.17 2.89; Cl -1.06 -2.46 3.92"}, {"no_barrier": "On the potential the free products can fall together into an intermediate with both the old and the new bonds with no barrier. ωB97X-D3(BJ) single points at 19 places on that approach, from +64 to -178 kJ/mol over those molecules in their lowest spins, show none over 4 kJ/mol, though one between two of them wouldn't show, and that functional and basis tend to bind more than ωB97M-V does."}], "lowest_complexes_found": [{"what": "an intermediate with both the old and the new bonds", "enthalpy_over_the_free_reactants_at_298_K_kJ_mol": {"ωB97M-V": -88.6, "PW6B95-D3(BJ)": -88.0, "PBE0-D3(BJ)": -92.2, "r²SCAN-D4": -78.8, "range": "13.4 kJ/mol, 15% of their mean size", "signs": "agree"}, "entropy_at_298_K_J_mol_K": -170.0, "parting": ["Ni–C 2.07 Å, order 0.60; summed over that group's 3 donor atoms, 1.04", "Al–Cl 2.25 Å, order 0.69"], "forming": ["Ni–Cl 2.25 Å, order 0.59", "Al–C 1.98 Å, order 0.87; summed over that group's 3 donor atoms, 0.92"], "charge_on_the_first_reactants_atoms_e": 0.24, "spin_on_them": 0.01}, {"what": "the reactants' complex", "enthalpy_over_the_free_reactants_at_298_K_kJ_mol": {"ωB97M-V": -66.1, "PW6B95-D3(BJ)": -72.5, "PBE0-D3(BJ)": -66.8, "r²SCAN-D4": -66.8, "range": "6.4 kJ/mol, 9% of their mean size", "signs": "agree"}, "entropy_at_298_K_J_mol_K": -182.2, "parting": ["Ni–C 1.98 Å, order 0.59; summed over that group's 3 donor atoms, 2.03", "Al–Cl 2.12 Å, order 1.10"], "forming": ["Ni–Cl 3.54 Å, order 0.03", "Al–C 3.20 Å, order 0.02"], "other_bonds_between_the_two": ["Ni–Al 2.62 Å, order 0.24", "C–Al 2.67 Å, order 0.18", "C–Al 2.67 Å, order 0.17"], "charge_on_the_first_reactants_atoms_e": 0.34}]}, {"whole_spin": "triplet", "tries": 88, "path": "The lowest found. A lower one may exist.", "stages": [{"no_barrier": "On the potential the free reactants can fall together into an intermediate with both the old and the new bonds with no barrier. ωB97X-D3(BJ) single points at 20 places on that approach, from +56 to -144 kJ/mol over those molecules in their lowest spins, show none over 4 kJ/mol, though one between two of them wouldn't show, and that functional and basis tend to bind more than ωB97M-V does."}, {"no_barrier": "On the potential the free products can fall together into an intermediate with both the old and the new bonds with no barrier. ωB97X-D3(BJ) single points at 24 places on that approach, from -19 to -204 kJ/mol over those molecules in their lowest spins, show none over 4 kJ/mol, though one between two of them wouldn't show, and that functional and basis tend to bind more than ωB97M-V does."}]}], "rates": {"whole_spin": "triplet", "no_saddle": "The methods enter only by the reaction's free energy, so their agreement says nothing of the rate's error.", "°C": [100, 200, 300, 400], "log10_rate_constant_cm3_per_molecule_and_s": {"ωB97M-V": [-16.0, -14.3, -13.1, -12.4], "PW6B95-D3(BJ)": [-15.6, -14.0, -12.9, -12.2], "PBE0-D3(BJ)": [-15.4, -13.8, -12.8, -12.0], "r²SCAN-D4": [-21.6, -18.7, -16.8, -15.4], "CCSD(T)": [-25.0, -21.4, -19.0, -17.4], "range": [9.6, 7.6, 6.2, 5.4]}, "ωB97M-V_log10_chance_per_collision": [-6.4, -4.7, -3.7, -2.9], "ωB97M-V_limited_at_300_°C_by": "the products' parting, so this is only a ceiling, and the need to line up can make the real rate far lower"}, "doubts": ["Some of these results are doubtful; see the notes after them."], "notes_on_the_results": {"doubts": ["CCSD(T) is unsure for Ni(CH2CHCH2)Cp, whose T1 diagnostic is 0.048.", "The singlet saddle mixes spins (⟨S²⟩ is 0.59 in ωB97M-V, for 0), so one determinant describes it poorly, and nothing was projected out.", "A complex mixes spins (⟨S²⟩ is 0.15 in ωB97M-V, for 0), so one determinant describes it poorly, and nothing was projected out.", "The rate is the triplet path's, which the reactants in their lowest spins can reach only by a change of spin. That crossing wasn't calculated, and can make it far slower."]}, "run_times": ["search over shapes, conformers and spins, with the learned potential OrbMol-v2, 4 runs (4 to 19 atoms): 13 to 191 s each on 4 vCPUs (AMD EPYC, Intel Xeon).", "ωB97X-D3(BJ) relaxations and vibrations, and single points in four functionals, in PySCF, 3 runs (11 to 19 atoms): 300 to 1,217 s each on 8 vCPUs (AMD EPYC, Intel Xeon).", "ωB97X-D3(BJ) relaxations and vibrations, and single points in four functionals, in PySCF (4 atoms): 68 s on 4 vCPUs (AMD EPYC).", "search for a reaction's path, with the learned potential OrbMol-v2, 2 runs (23 atoms): 807 to 875 s each on 16 vCPUs (AMD EPYC).", "ωB97X-D3(BJ) saddle search and vibrations, and single points in four functionals, in PySCF (23 atoms): 6,523 s on 16 vCPUs (AMD EPYC).", "ωB97X-D3(BJ) single points along a path, in PySCF, 3 runs (23 atoms): 4,064 to 4,521 s each on 16 vCPUs (AMD EPYC).", "ωB97X-D3(BJ) relaxation of a complex, its vibrations, and single points in four functionals, in PySCF, 2 runs (23 atoms): 2,874 to 6,031 s each on 16 vCPUs (AMD EPYC, Intel Xeon).", "CCSD(T) in a triple-zeta basis, and MP2 in that and a quadruple-zeta one, in PySCF, 2 runs (12 to 19 atoms): 6,221 to 7,121 s each on 32 vCPUs (AMD EPYC).", "CCSD(T) in a triple-zeta basis, and MP2 in that and a quadruple-zeta one, in PySCF (4 atoms): 81 s on 4 vCPUs (AMD EPYC).", "CCSD(T) in a triple-zeta basis, and MP2 in that and a quadruple-zeta one, in PySCF (11 atoms): 410 s on 8 vCPUs (AMD EPYC)."]}